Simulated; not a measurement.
{"series": "Crystals of Hf and Zn", "what_changes": "the composition, and with it the structure", "about": "These values are gathered from the members' own records, and the series may have further members that aren't given here. A pair of members is compared in the methods that have both. The methods disagree on it if two put it in opposite orders, each by more than any stated margin, and it's otherwise too close to tell if one is within that margin. Signs are counted likewise. A percentage is null where the mean size is within the margin. Agreement between methods doesn't show that they're right.", "quantities": [{"quantity": "the static energy of formation from the elements, in eV an atom", "methods_and_checks": ["Plane-wave PAW DFT, with no Hubbard U or spin–orbit coupling. rev-vdW-DF2 made the structures, and the other functionals are single points on those. Each energy had a search for lower electronic states, and is extrapolated to no smearing. optB88-vdW is close kin to rev-vdW-DF2, so their agreement shows little, and RPBE has no dispersion, which leaves layered and molecular crystals strained or unbound. This sort of solid hasn't been checked against measurements here."], "members": [{"member": "Hf2Zn in I4/mmm (139)", "rev-vdW-DF2": -0.176, "r²SCAN+rVV10": -0.207, "optB88-vdW": -0.175, "RPBE": -0.171}, {"member": "HfZn2 in Fd-3m (227)", "rev-vdW-DF2": -0.214, "r²SCAN+rVV10": -0.301, "optB88-vdW": -0.2, "RPBE": -0.198}, {"member": "HfZn22 in Fd-3m (227)", "rev-vdW-DF2": -0.042, "r²SCAN+rVV10": -0.059, "optB88-vdW": -0.037, "RPBE": -0.038}], "agreement": {"margin": 0.01, "all methods": {"on_each_member's_sign": {"agree": 3, "disagree": 0}, "on_each_pair's_order": {"agree": 3, "disagree": 0}}, "r²SCAN+rVV10 against rev-vdW-DF2": {"on_each_member's_sign": {"agree": 3, "disagree": 0}, "on_each_pair's_order": {"agree": 3, "disagree": 0}, "mean_difference": -0.045, "mean_absolute_difference_as_percent_of_the_mean_size": 31.2, "mean_absolute_difference_in_changes_between_members_as_percent_of_their_mean_size": 40.7}, "optB88-vdW against rev-vdW-DF2": {"on_each_member's_sign": {"agree": 3, "disagree": 0}, "on_each_pair's_order": {"agree": 3, "disagree": 0}, "mean_difference": 0.00667, "mean_absolute_difference_as_percent_of_the_mean_size": 4.6, "mean_absolute_difference_in_changes_between_members_as_percent_of_their_mean_size": 7.6}, "RPBE against rev-vdW-DF2": {"on_each_member's_sign": {"agree": 3, "disagree": 0}, "on_each_pair's_order": {"agree": 3, "disagree": 0}, "mean_difference": 0.00833, "mean_absolute_difference_as_percent_of_the_mean_size": 5.8, "mean_absolute_difference_in_changes_between_members_as_percent_of_their_mean_size": 7.0}}}]}